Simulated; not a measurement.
{"material": "F-43m ZnTe(110) on P6₃/mmc ScAl₃C₃(0001)", "family": "junctions of semiconductors and insulators", "design": {"substrate": "ScAl3C3", "film": "ZnTe", "fit": 1}, "method": "One abrupt interface between two stoichiometric slabs in vacuum, at 0 K, with the film strained to the substrate. Indices are on the axes of each space group's standard setting. Each crystal was relaxed beforehand in r²SCAN+rVV10 in VASP. The learned potential PET-MAD ranked its faces and endings, and with D3 chose the arrangement, and but for magnetic metals and some other magnets set the film's thinning and inner displacements and each slab's far face, which DFT holds as they are. r²SCAN+rVV10 in our DFT code (PAW, 480 eV, dipole correction) relaxed up to 6 Å on each side of the interface, and the same atoms of each slab alone, for up to three pairs of endings. The values are those of the pair with the highest work of separation less the cost of its two cuts, which is the potential's less what the bare slabs gain in DFT. Band edges are those of the unstrained bulk crystals in HSE06, plus any spin–orbit shift from r²SCAN in VASP, lined up by the atoms' potentials in each slab's middle, and followed to the interface along any field there.", "check_against_measurements": {"summary": "The valence offsets were compared with published measurements on 103 pairs, whatever face was measured, and the conduction offsets on 40, many of them derived from measured gaps. They were 0.91 and 0.93 eV off (root mean square). Half of the valence offsets were within 0.38 eV, but 19 missed by over 1 eV, and the worst by 3.9 eV. Sorted afterwards, those with a face that is said to be made neutral by a partly filled plane, or with a warning of a field, did no better than predicting no change, and those with a gap of over 6 eV were about 1.2 eV off. The work and the dipole are unchecked. About a fifth of the library was added after this comparison: most of its magnets, ordered alloys and semimetals, every crystal of over 24 atoms, and those with Pr, Nd or a noble gas.", "properties": {"valence offset": {"bar": "missed, with a mean error in a change of 0.92 eV, against a bar of 0.35 and 1.76 for predicting no change", "least_change_taken_as_resolved": "0.95 eV"}, "conduction offset": {"bar": "missed, with a mean error in a change of 0.70 eV, against a bar of 0.35 and 1.42 for predicting no change", "least_change_taken_as_resolved": "0.95 eV"}}}, "known_limit": "Our DFT code often warns that a k-mesh, which is shifted off Γ, lacks the crystal's symmetry. For 107 bulk crystals with that warning, the HSE06 gaps were within 0.1 eV of VASP's. Its effect on the slabs is untested.", "warnings": ["Nothing tests how far the two crystals would react in time, or whether this interface could be grown. Other faces, endings or oxygen contents can give very different values."], "caution": "Some of these results are doubtful; see the notes after them.", "substrate": {"formula": "ScAl3C3", "space_group": "P6_3/mmc", "lattice_lengths_A": [3.342, 3.342, 16.691], "face": "(0001)", "cells_in_the_ending": 2, "outer_planes_before_relaxing": "Sc, C₂ at 1.5 Å, Al₂ at 2.2 Å", "on_the_relaxed_bare_face": "each element's outermost atom lies at a depth of 0.0 Å for Sc, 1.0 Å for C and 1.7 Å for Al", "hse06_gap_eV": 0.73, "r2scan_rvv10_gap_without_spin_orbit_coupling_eV": 0.26, "spin_orbit_coupling_included": false, "bare_ionisation_energy_eV": 2.17, "bare_electron_affinity_eV": 1.44}, "film": {"formula": "ZnTe", "space_group": "F-43m", "lattice_lengths_A": [6.085, 6.085, 6.085], "face": "(110)", "cells_in_the_ending": 1, "outer_planes_before_relaxing": "ZnTe, ZnTe at 2.2 Å", "on_the_relaxed_bare_face": "each element's outermost atom lies at a depth of 0.0 Å for Te and 0.7 Å for Zn", "note": "The lattice lengths are the unstrained crystal's, and the bare levels the strained film's.", "hse06_gap_eV": 2.03, "r2scan_rvv10_gap_without_spin_orbit_coupling_eV": 1.83, "spin_orbit_coupling_included": true, "bare_ionisation_energy_eV": 5.36, "bare_electron_affinity_eV": 3.33}, "fit": "3 cells of ZnTe(110) on 8 of ScAl₃C₃(0001), with [001] along [01-10], in 77.4 Å² and 222 atoms; the film is strained by +3.6% and −4.9% in the plane and +1.4% along its normal", "values": {"valence_offset_eV": 0.03, "conduction_offset_eV": 1.34, "work_of_separation_J_per_m2": 1.54, "shortest_distance_across_A": 2.1, "interface_dipole_eV": 3.22, "alignment": "between types I and II, as the two valence edges are nearly level"}, "standard_errors": {}, "definitions": {"valence_offset_eV": "The film's valence edge less the substrate's.", "conduction_offset_eV": "The film's conduction edge less the substrate's.", "work_of_separation_J_per_m2": "The energy to part the interface into two relaxed slabs, with the film still strained.", "shortest_distance_across_A": "The shortest distance between an atom of the substrate and one of the film.", "interface_dipole_eV": "How far joining raises the film's levels against the substrate's, from where a common vacuum level puts them."}, "search": ["the learned potential PET-MAD, with D3's dispersion, relaxed 32 placings, and has a work of separation of 1.69 J/m² for this one", "ScAl₃C₃(0001) is made neutral by a partly filled outer plane, and ends, before relaxing and in 2 cells of its face, in Sc, C₂ at 1.5 Å, Al₂ at 2.2 Å", "ZnTe ends, before relaxing and in one cell of its face, in ZnTe, ZnTe at 2.2 Å"], "other_endings": [], "bonding": "shortest distance across 2.10 Å (Zn–C, the film's atom first); contacts within 1.17 times their covalent radii and 0.7 Å of both atoms' shortest: Zn–C 6.5 per nm² at 2.10–2.23 Å, Zn–Al 6.5 per nm² at 2.53–2.81 Å, Te–Sc 7.8 per nm² at 2.93–3.38 Å", "structure": {"cell_A": [[-5.014, -2.895, 0.0], [6.685, -11.579, 0.0], [0.0, 0.0, 57.6]], "symbols": "Sc C C Al Al Al C Al C Al Al C C Sc Sc C C Al Al Al C Al C Al Al C C Sc Sc C C Al Al Al C Al C Al Al C C Sc Sc C C Al Al Al C Al C Al Al C C Sc Sc C C Al Al Al C Al C Al Al C C Sc Sc C C Al Al Al C Al C Al Al C C Sc Sc C C Al Al Al C Al C Al Al C C Sc Sc C C Al Al Al C Al C Al Al C C Sc Sc C C Al Al Al C Al C Al Al C C Sc Sc C C Al Al Al C Al C Al Al C C Sc Sc C C Al Al Al C Al C Al Al C C Sc Sc C C Al Al Al C Al C Al Al C C Sc Zn Te Zn Te Zn Te Zn Te Zn Te Zn Te Zn Te Zn Te Zn Te Zn Te Zn Te Zn Te Zn Te Zn Te Zn Te Zn Te Zn Te Zn Te Zn Te Zn Te Zn Te Zn Te Zn Te Zn Te Zn Te Zn Te Zn Te", "substrate_atoms": 168, "positions_from_the_learned_potential_A": [[0.12, -11.51, 7.09], [3.44, -7.67, 8.13], [1.58, -10.66, 8.34], [1.57, -6.81, 8.74], [0.09, -9.59, 8.98], [3.33, -7.73, 10.85], [1.67, -6.76, 10.85], [1.67, -10.61, 10.9], [-0.01, -9.65, 10.94], [1.67, -6.75, 12.91], [0.0, -9.65, 12.91], [3.34, -7.72, 13.62], [1.67, -10.61, 13.62], [0.0, -11.58, 15.08], [1.67, -8.68, 15.08], [1.67, -6.75, 16.53], [0.0, -9.65, 16.53], [3.34, -7.72, 17.24], [1.67, -10.61, 17.24], [1.67, -6.75, 19.25], [3.34, -7.72, 19.25], [0.0, -9.65, 19.25], [1.67, -10.61, 19.25], [3.34, -7.72, 21.26], [1.67, -10.61, 21.26], [1.67, -6.75, 21.97], [0.0, -9.65, 21.97], [0.0, -11.58, 23.42], [1.67, -8.68, 23.42], [3.34, -7.72, 24.88], [1.67, -10.61, 24.88], [1.67, -6.75, 25.59], [0.0, -9.65, 25.59], [3.33, -7.75, 27.73], [1.65, -6.78, 27.57], [1.64, -10.63, 27.42], [-0.01, -9.65, 27.64], [1.61, -6.81, 29.55], [-0.04, -9.65, 29.65], [3.26, -7.82, 30.06], [1.64, -10.63, 30.53], [1.72, -8.64, 31.67], [-1.55, -8.61, 7.09], [1.76, -4.77, 8.13], [-0.09, -7.77, 8.34], [-0.1, -3.92, 8.74], [-1.58, -6.7, 8.98], [1.66, -4.83, 10.85], [0.0, -3.86, 10.85], [0.0, -7.72, 10.9], [-1.68, -6.76, 10.94], [0.0, -3.86, 12.91], [-1.67, -6.75, 12.91], [1.67, -4.82, 13.62], [0.0, -7.72, 13.62], [3.34, -5.79, 15.08], [0.0, -5.79, 15.08], [0.0, -3.86, 16.53], [-1.67, -6.75, 16.53], [1.67, -4.82, 17.24], [0.0, -7.72, 17.24], [0.0, -3.86, 19.25], [1.67, -4.82, 19.25], [-1.67, -6.75, 19.25], [0.0, -7.72, 19.25], [1.67, -4.82, 21.26], [0.0, -7.72, 21.26], [0.0, -3.86, 21.97], [-1.67, -6.75, 21.97], [3.34, -5.79, 23.42], [0.0, -5.79, 23.42], [1.67, -4.82, 24.88], [0.0, -7.72, 24.88], [0.0, -3.86, 25.59], [-1.67, -6.75, 25.59], [1.71, -4.84, 27.75], [0.04, -3.84, 27.62], [-0.01, -7.73, 27.45], [-1.64, -6.73, 27.63], [0.13, -3.79, 29.63], [-1.66, -6.62, 29.67], [1.72, -4.91, 30.09], [0.02, -7.69, 30.54], [0.13, -5.64, 31.71], [-3.22, -5.72, 7.09], [0.09, -1.88, 8.13], [-1.76, -4.87, 8.34], [-1.77, -1.02, 8.74], [-3.25, -3.8, 8.98], [-0.01, -1.94, 10.85], [-1.67, -0.97, 10.85], [-1.67, -4.82, 10.9], [-3.35, -3.87, 10.94], [-1.67, -0.96, 12.91], [-3.34, -3.86, 12.91], [0.0, -1.93, 13.62], [-1.67, -4.82, 13.62], [1.67, -2.89, 15.08], [-1.67, -2.89, 15.08], [-1.67, -0.96, 16.53], [-3.34, -3.86, 16.53], [0.0, -1.93, 17.24], [-1.67, -4.82, 17.24], [-1.67, -0.96, 19.25], [0.0, -1.93, 19.25], [-3.34, -3.86, 19.25], [-1.67, -4.82, 19.25], [0.0, -1.93, 21.26], [-1.67, -4.82, 21.26], [-1.67, -0.96, 21.97], [-3.34, -3.86, 21.97], [1.67, -2.89, 23.42], [-1.67, -2.89, 23.42], [0.0, -1.93, 24.88], [-1.67, -4.82, 24.88], [-1.67, -0.96, 25.59], [-3.34, -3.86, 25.59], [0.01, -1.89, 27.76], [4.98, -12.55, 27.58], [-1.62, -4.8, 27.49], [-3.3, -3.85, 27.63], [4.95, -12.56, 29.55], [-3.22, -3.91, 29.67], [-0.04, -1.85, 30.09], [-1.49, -4.72, 30.46], [-1.47, -2.85, 31.71], [1.79, -14.4, 7.09], [5.11, -10.56, 8.13], [3.25, -13.56, 8.34], [3.25, -9.71, 8.74], [1.77, -12.49, 8.98], [5.0, -10.62, 10.85], [3.34, -9.65, 10.85], [-3.34, -1.93, 10.9], [1.66, -12.55, 10.94], [3.34, -9.65, 12.91], [1.67, -12.54, 12.91], [5.01, -10.61, 13.62], [3.34, -13.51, 13.62], [0.0, 0.0, 15.08], [3.34, -11.58, 15.08], [3.34, -9.65, 16.53], [1.67, -12.54, 16.53], [5.01, -10.61, 17.24], [3.34, -13.51, 17.24], [3.34, -9.65, 19.25], [5.01, -10.61, 19.25], [1.67, -12.54, 19.25], [3.34, -13.51, 19.25], [5.01, -10.61, 21.26], [3.34, -13.51, 21.26], [3.34, -9.65, 21.97], [1.67, -12.54, 21.97], [0.0, 0.0, 23.42], [3.34, -11.58, 23.42], [5.01, -10.61, 24.88], [3.34, -13.51, 24.88], [3.34, -9.65, 25.59], [1.67, -12.54, 25.59], [4.98, -10.61, 27.72], [3.29, -9.68, 27.56], [-3.35, -1.94, 27.45], [1.67, -12.55, 27.64], [3.23, -9.72, 29.52], [1.65, -12.58, 29.65], [4.89, -10.63, 30.07], [-3.3, -1.92, 30.54], [3.41, -11.55, 31.67], [-1.9, -7.57, 49.81], [3.23, -7.18, 50.51], [2.13, -7.81, 48.21], [-0.23, -6.6, 48.1], [-1.51, -7.34, 45.92], [3.38, -7.09, 45.97], [2.12, -7.81, 43.77], [-0.23, -6.59, 43.77], [-1.5, -7.33, 41.59], [3.39, -7.07, 41.59], [2.12, -7.81, 39.41], [-0.23, -6.59, 39.41], [-1.48, -7.29, 37.16], [3.44, -7.04, 37.32], [1.97, -7.83, 35.35], [-0.3, -6.63, 34.85], [3.18, -5.54, 31.43], [3.6, -7.13, 33.35], [0.32, -11.43, 49.81], [5.46, -11.04, 50.51], [4.36, -11.67, 48.21], [2.0, -10.46, 48.1], [0.72, -11.2, 45.92], [5.6, -10.95, 45.97], [4.35, -11.67, 43.77], [2.0, -10.45, 43.77], [0.73, -11.19, 41.59], [5.62, -10.93, 41.59], [4.35, -11.67, 39.41], [2.0, -10.45, 39.41], [0.77, -11.16, 37.15], [5.67, -10.91, 37.33], [4.25, -11.8, 35.36], [2.02, -10.45, 34.89], [4.89, -8.76, 31.48], [5.66, -10.73, 33.36], [-4.13, -3.71, 49.81], [1.0, -3.32, 50.51], [-0.09, -3.95, 48.21], [-2.46, -2.74, 48.1], [-3.74, -3.48, 45.92], [1.15, -3.23, 45.97], [-0.11, -3.95, 43.77], [-2.46, -2.73, 43.77], [-3.73, -3.47, 41.59], [1.16, -3.22, 41.59], [-0.11, -3.95, 39.41], [-2.46, -2.73, 39.41], [-3.69, -3.47, 37.16], [1.18, -3.21, 37.28], [-0.16, -3.98, 35.19], [-2.54, -2.78, 34.86], [-4.85, -3.18, 31.43], [1.07, -3.26, 33.06]], "relaxed_positions_A": [[0.12, -11.51, 7.09], [3.44, -7.67, 8.13], [1.58, -10.66, 8.34], [1.57, -6.81, 8.74], [0.09, -9.59, 8.98], [3.33, -7.73, 10.85], [1.67, -6.76, 10.85], [1.67, -10.61, 10.9], [-0.01, -9.65, 10.94], [1.67, -6.75, 12.91], [0.0, -9.65, 12.91], [3.34, -7.72, 13.62], [1.67, -10.61, 13.62], [0.0, -11.58, 15.08], [1.67, -8.68, 15.08], [1.67, -6.75, 16.53], [0.0, -9.65, 16.53], [3.34, -7.72, 17.24], [1.67, -10.61, 17.24], [1.67, -6.75, 19.25], [3.34, -7.72, 19.25], [0.0, -9.65, 19.25], [1.67, -10.61, 19.25], [3.34, -7.72, 21.26], [1.67, -10.61, 21.26], [1.67, -6.75, 21.97], [0.0, -9.65, 21.97], [0.0, -11.58, 23.42], [1.67, -8.68, 23.42], [3.34, -7.72, 24.88], [1.67, -10.61, 24.88], [1.67, -6.75, 25.59], [0.0, -9.65, 25.59], [3.32, -7.75, 27.74], [1.65, -6.77, 27.57], [1.64, -10.63, 27.44], [-0.01, -9.65, 27.64], [1.63, -6.79, 29.55], [-0.05, -9.65, 29.68], [3.26, -7.82, 30.08], [1.63, -10.64, 30.54], [1.74, -8.63, 31.67], [-1.55, -8.61, 7.09], [1.76, -4.77, 8.13], [-0.09, -7.77, 8.34], [-0.1, -3.92, 8.74], [-1.58, -6.7, 8.98], [1.66, -4.83, 10.85], [0.0, -3.86, 10.85], [0.0, -7.72, 10.9], [-1.68, -6.76, 10.94], [0.0, -3.86, 12.91], [-1.67, -6.75, 12.91], [1.67, -4.82, 13.62], [0.0, -7.72, 13.62], [3.34, -5.79, 15.08], [0.0, -5.79, 15.08], [0.0, -3.86, 16.53], [-1.67, -6.75, 16.53], [1.67, -4.82, 17.24], [0.0, -7.72, 17.24], [0.0, -3.86, 19.25], [1.67, -4.82, 19.25], [-1.67, -6.75, 19.25], [0.0, -7.72, 19.25], [1.67, -4.82, 21.26], [0.0, -7.72, 21.26], [0.0, -3.86, 21.97], [-1.67, -6.75, 21.97], [3.34, -5.79, 23.42], [0.0, -5.79, 23.42], [1.67, -4.82, 24.88], [0.0, -7.72, 24.88], [0.0, -3.86, 25.59], [-1.67, -6.75, 25.59], [1.71, -4.84, 27.75], [0.04, -3.83, 27.61], [-0.01, -7.72, 27.46], [-1.64, -6.72, 27.63], [0.13, -3.79, 29.63], [-1.66, -6.63, 29.67], [1.72, -4.89, 30.11], [0.02, -7.68, 30.54], [0.15, -5.62, 31.71], [-3.22, -5.72, 7.09], [0.09, -1.88, 8.13], [-1.76, -4.87, 8.34], [-1.77, -1.02, 8.74], [-3.25, -3.8, 8.98], [-0.01, -1.94, 10.85], [-1.67, -0.97, 10.85], [-1.67, -4.82, 10.9], [-3.35, -3.87, 10.94], [-1.67, -0.96, 12.91], [-3.34, -3.86, 12.91], [0.0, -1.93, 13.62], [-1.67, -4.82, 13.62], [1.67, -2.89, 15.08], [-1.67, -2.89, 15.08], [-1.67, -0.96, 16.53], [-3.34, -3.86, 16.53], [0.0, -1.93, 17.24], [-1.67, -4.82, 17.24], [-1.67, -0.96, 19.25], [0.0, -1.93, 19.25], [-3.34, -3.86, 19.25], [-1.67, -4.82, 19.25], [0.0, -1.93, 21.26], [-1.67, -4.82, 21.26], [-1.67, -0.96, 21.97], [-3.34, -3.86, 21.97], [1.67, -2.89, 23.42], [-1.67, -2.89, 23.42], [0.0, -1.93, 24.88], [-1.67, -4.82, 24.88], [-1.67, -0.96, 25.59], [-3.34, -3.86, 25.59], [0.01, -1.89, 27.75], [4.99, -12.55, 27.57], [-1.62, -4.8, 27.5], [-3.3, -3.85, 27.63], [4.97, -12.56, 29.56], [-3.22, -3.91, 29.67], [-0.03, -1.85, 30.11], [-1.49, -4.72, 30.47], [-1.45, -2.85, 31.71], [1.79, -14.4, 7.09], [5.11, -10.56, 8.13], [3.25, -13.56, 8.34], [3.25, -9.71, 8.74], [1.77, -12.49, 8.98], [5.0, -10.62, 10.85], [3.34, -9.65, 10.85], [-3.34, -1.93, 10.9], [1.66, -12.55, 10.94], [3.34, -9.65, 12.91], [1.67, -12.54, 12.91], [5.01, -10.61, 13.62], [3.34, -13.51, 13.62], [0.0, 0.0, 15.08], [3.34, -11.58, 15.08], [3.34, -9.65, 16.53], [1.67, -12.54, 16.53], [5.01, -10.61, 17.24], [3.34, -13.51, 17.24], [3.34, -9.65, 19.25], [5.01, -10.61, 19.25], [1.67, -12.54, 19.25], [3.34, -13.51, 19.25], [5.01, -10.61, 21.26], [3.34, -13.51, 21.26], [3.34, -9.65, 21.97], [1.67, -12.54, 21.97], [0.0, 0.0, 23.42], [3.34, -11.58, 23.42], [5.01, -10.61, 24.88], [3.34, -13.51, 24.88], [3.34, -9.65, 25.59], [1.67, -12.54, 25.59], [4.98, -10.61, 27.74], [3.29, -9.68, 27.55], [-3.35, -1.93, 27.46], [1.67, -12.55, 27.64], [3.24, -9.71, 29.53], [1.64, -12.59, 29.68], [4.88, -10.64, 30.09], [-3.3, -1.93, 30.54], [3.43, -11.55, 31.68], [-1.89, -7.56, 49.87], [3.24, -7.17, 50.57], [2.14, -7.8, 48.27], [-0.22, -6.59, 48.16], [-1.5, -7.33, 45.98], [3.39, -7.08, 46.03], [2.13, -7.8, 43.83], [-0.22, -6.58, 43.83], [-1.49, -7.32, 41.65], [3.4, -7.06, 41.65], [2.13, -7.8, 39.47], [-0.22, -6.58, 39.47], [-1.47, -7.28, 37.21], [3.45, -7.03, 37.37], [1.97, -7.83, 35.41], [-0.29, -6.61, 34.91], [3.17, -5.44, 31.52], [3.59, -7.12, 33.38], [0.34, -11.42, 49.87], [5.47, -11.03, 50.57], [4.37, -11.66, 48.27], [2.01, -10.45, 48.16], [0.73, -11.19, 45.98], [5.62, -10.94, 46.03], [4.36, -11.66, 43.83], [2.01, -10.44, 43.83], [0.74, -11.18, 41.65], [5.63, -10.92, 41.65], [4.36, -11.66, 39.47], [2.01, -10.44, 39.47], [0.77, -11.16, 37.21], [5.68, -10.9, 37.37], [4.25, -11.79, 35.41], [2.01, -10.44, 34.94], [4.93, -8.74, 31.55], [5.66, -10.72, 33.39], [-4.12, -3.7, 49.87], [1.01, -3.31, 50.57], [-0.08, -3.94, 48.27], [-2.45, -2.73, 48.16], [-3.73, -3.47, 45.98], [1.16, -3.22, 46.03], [-0.1, -3.94, 43.83], [-2.45, -2.72, 43.83], [-3.72, -3.46, 41.65], [1.17, -3.21, 41.65], [-0.1, -3.94, 39.47], [-2.45, -2.72, 39.47], [-3.68, -3.46, 37.22], [1.19, -3.2, 37.33], [-0.16, -3.97, 35.24], [-2.52, -2.77, 34.91], [-4.78, -3.23, 31.54], [1.1, -3.23, 33.1]], "largest_force_eV_per_A": 0.026}, "notes_on_the_results": {"warnings": ["The slab of ScAl₃C₃ carries a field, by which its levels are put 0.13 eV lower at the interface than in its middle. The values are less sure for that.", "ScAl₃C₃'s bare levels, and so the dipole, are those of its partly filled plane, and may be far from a real surface's. So may the line-up, where the crystals hardly bond.", "The joined cell has rearranged, moving an atom of Zn in ZnTe by 1.8 Å, and another search could end elsewhere."]}, "run_times": ["structure search with the learned potential PET-MAD and D3 (222 atoms): 1,058 s on 16 vCPUs (AMD EPYC).", "r²SCAN+rVV10 potentials and edges of a bulk crystal in our DFT code, 2 runs (2 to 14 atoms): 4 to 11 s each on 16 vCPUs (AMD EPYC, Intel Xeon).", "HSE06 band edges of a bulk crystal in our DFT code, 2 runs (2 to 14 atoms): 7 to 26 s each on 16 vCPUs (AMD EPYC, Intel Xeon).", "r²SCAN+rVV10 relaxation of a slab in our DFT code, 2 runs (54 to 222 atoms): 44 to 1,433 s each on 16 vCPUs (AMD EPYC).", "r²SCAN+rVV10 single point of a slab in our DFT code, 2 runs (54 to 222 atoms): 39 to 480 s each on 16 vCPUs (AMD EPYC).", "r²SCAN+rVV10 relaxation of a slab in our DFT code (168 atoms): 940 s on 16 vCPUs (AMD EPYC).", "r²SCAN+rVV10 single point of a slab in our DFT code (168 atoms): 478 s on 16 vCPUs (Intel Xeon)."]}